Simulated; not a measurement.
{"formula": "Cu4GeP8", "space_group": "I4_1/a", "property": "band gap", "method": {"name": "HSE06, without phonons or spin–orbit coupling, but for the values that name the coupling", "program": "dft", "known_error": "In our tests on 80 compounds of Cu or Ag, HSE06 missed the measured gap by 0.35 eV on average, and was usually too narrow."}, "notes": ["HSE06's band edges were sought on its k-mesh, at points where the ground state's bands lie at or near their edges, and where its own levels pointed to a narrower gap. So a place that symmetry doesn't fix is usually taken from those bands, and is only rough.", "Coordinates of k are in the reciprocal axes of the conventional cell."], "values": {"band_gap_eV": 1.85, "gap_type": "indirect", "valence_top_at": "near k = (1, 0, 0.2)", "conduction_bottom_at": "near k = (0, 0, 0.37)", "least_direct_gap_eV": 2.12, "least_direct_gap_at": "near k = (0.63, 0.04, 0.05)", "band_gap_with_spin_orbit_eV": 1.84}, "structure": {"origin_choice": 2, "cell": {"a": 12.269, "c": 5.708}, "sites": [["Cu", "16f", 0.0112, 0.0456, 0.6911], ["Ge", "4a", 0, 0.25, 0.125], ["P", "16f", 0.0914, 0.1333, 0.3782], ["P", "16f", 0.1536, 0.478, 0.1022]], "relaxed_in": "r²SCAN", "starting_structure": "a guess, made by putting other elements into another crystal's structure, and relaxing or resizing it with learned potentials"}, "ground_state": {"method": "r²SCAN", "program": "dft", "energy_above_hull_meV_per_atom": 14, "band_gap_eV": 1.37, "magnetic_order": "none"}, "notes_on_the_results": {"notes": ["The gap with spin–orbit coupling is HSE06's, less the 0.01 eV that the coupling takes from the gap in r²SCAN on this structure."]}, "run_times": {"this_property": ["HSE06 single point with band energies (26 atoms, 45 k-points, bands at 9 k-points): 46 s on 16 vCPUs (AMD EPYC).", "r²SCAN+SOC single point with band energies (26 atoms, 24 k-points, with a search for the band edges over many further k-points): 31 s on 16 vCPUs (AMD EPYC).", "Together these used 21 vCPU-minutes.", "Of these, the runs added for a study of the band edges with spin–orbit coupling (methods run: r²SCAN+SOC) used 8.3 vCPU-minutes.", "A calculation may also rest on runs that weren't added for it."]}}